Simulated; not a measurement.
{"material": "Pmn2₁ AgCu₂PS₄(010) on Pm-3m SrTiO₃(100)", "family": "junctions of semiconductors and insulators", "design": {"substrate": "SrTiO3", "film": "AgCu2PS4", "fit": 1}, "method": "One abrupt interface between two stoichiometric slabs in vacuum, at 0 K, with the film strained to the substrate. Indices are on the axes of each space group's standard setting. Each crystal was relaxed beforehand in r²SCAN+rVV10 in VASP. The learned potential PET-MAD ranked its faces and endings, and with D3 chose the arrangement, and but for magnetic metals and some other magnets set the film's thinning and inner displacements and each slab's far face, which DFT holds as they are. r²SCAN+rVV10 in our DFT code (PAW, 480 eV, dipole correction) relaxed up to 6 Å on each side of the interface, and the same atoms of each slab alone, for up to three pairs of endings. The values are those of the pair with the highest work of separation less the cost of its two cuts, which is the potential's less what the bare slabs gain in DFT. Band edges are those of the unstrained bulk crystals in HSE06, plus any spin–orbit shift from r²SCAN in VASP, lined up by the atoms' potentials in each slab's middle, and followed to the interface along any field there.", "check_against_measurements": {"summary": "The valence offsets were compared with published measurements on 103 pairs, whatever face was measured, and the conduction offsets on 40, many of them derived from measured gaps. They were 0.91 and 0.93 eV off (root mean square). Half of the valence offsets were within 0.38 eV, but 19 missed by over 1 eV, and the worst by 3.9 eV. Sorted afterwards, those with a face that is said to be made neutral by a partly filled plane, or with a warning of a field, did no better than predicting no change, and those with a gap of over 6 eV were about 1.2 eV off. The work and the dipole are unchecked. About a fifth of the library was added after this comparison: most of its magnets, ordered alloys and semimetals, every crystal of over 24 atoms, and those with Pr, Nd or a noble gas.", "properties": {"valence offset": {"bar": "missed, with a mean error in a change of 0.92 eV, against a bar of 0.35 and 1.76 for predicting no change", "least_change_taken_as_resolved": "0.95 eV"}, "conduction offset": {"bar": "missed, with a mean error in a change of 0.70 eV, against a bar of 0.35 and 1.42 for predicting no change", "least_change_taken_as_resolved": "0.95 eV"}}}, "warnings": ["Nothing tests how far the two crystals would react in time, or whether this interface could be grown. Other faces, endings or oxygen contents can give very different values."], "caution": "Some of these results are doubtful; see the notes after them.", "substrate": {"formula": "SrTiO3", "space_group": "Pm-3m", "lattice_lengths_A": [3.902, 3.902, 3.902], "face": "(100)", "cells_in_the_ending": 1, "outer_planes_before_relaxing": "SrO, TiO₂ at 2.0 Å", "on_the_relaxed_bare_face": "each element's outermost atom lies at a depth of 0.0 Å for O, 0.2 Å for Sr and 1.9 Å for Ti", "hse06_gap_eV": 3.34, "r2scan_rvv10_gap_without_spin_orbit_coupling_eV": 2.27, "spin_orbit_coupling_included": true, "bare_ionisation_energy_eV": 4.6, "bare_electron_affinity_eV": 1.26}, "film": {"formula": "AgCu2PS4", "space_group": "Pmn2_1", "lattice_lengths_A": [7.581, 6.244, 6.148], "face": "(010)", "cells_in_the_ending": 1, "outer_planes_before_relaxing": "Cu₂S₂, PS at 0.8 Å, AgS at 1.2 Å, AgS at 3.0 Å", "on_the_relaxed_bare_face": "each element's outermost atom lies at a depth of 0.0 Å for S, 0.9 Å for Cu, 1.0 Å for P and 1.3 Å for Ag", "note": "The lattice lengths are the unstrained crystal's, and the bare levels the strained film's.", "hse06_gap_eV": 2.49, "r2scan_rvv10_gap_without_spin_orbit_coupling_eV": 1.58, "spin_orbit_coupling_included": true, "bare_ionisation_energy_eV": 5.93, "bare_electron_affinity_eV": 3.43}, "fit": "2 cells of AgCu₂PS₄(010) on 6 of SrTiO₃(100), with [100] along [010], in 91.4 Å² and 246 atoms; the film is strained by +2.9% and −4.8% in the plane and +0.7% along its normal", "values": {"valence_offset_eV": 0.14, "conduction_offset_eV": -0.7, "work_of_separation_J_per_m2": 0.54, "shortest_distance_across_A": 1.79, "interface_dipole_eV": 1.47, "alignment": "between types I and II, as the two valence edges are nearly level"}, "standard_errors": {"valence_offset_eV": 0.7, "conduction_offset_eV": 0.7, "interface_dipole_eV": 0.58, "shortest_distance_across_A": 0.09}, "definitions": {"valence_offset_eV": "The film's valence edge less the substrate's.", "conduction_offset_eV": "The film's conduction edge less the substrate's.", "work_of_separation_J_per_m2": "The energy to part the interface into two relaxed slabs, with the film still strained.", "shortest_distance_across_A": "The shortest distance between an atom of the substrate and one of the film.", "interface_dipole_eV": "How far joining raises the film's levels against the substrate's, from where a common vacuum level puts them.", "standard_errors": "Rough allowances for tied endings, a field in a slab, charge in r²SCAN's bands or a semimetal's gap on the k-mesh. They aren't statistical, and leave out the method's own error."}, "search": ["the learned potential PET-MAD, with D3's dispersion, relaxed 32 placings of 2 pairs of endings, and has a work of separation of 0.66 J/m² for this one", "SrTiO₃ ends, before relaxing and in one cell of its face, in SrO, TiO₂ at 2.0 Å", "AgCu₂PS₄ ends, before relaxing and in one cell of its face, in Cu₂S₂, PS at 0.8 Å, AgS at 1.2 Å, AgS at 3.0 Å"], "other_endings": ["in the same DFT with SrTiO₃ ending in TiO₂, SrO at 2.0 Å, which ranks 0.00 J/m² behind: valence offset +1.53 eV, conduction offset +0.69 eV, dipole +0.30 eV and work of separation 0.53 J/m², with a bare ionisation energy of 7.16 eV for SrTiO₃ and Cu–O nearest across (its joined cell's furthest atom, of Cu, moved 0.64 Å)", "another pair of endings ties with the first, in this ranking or in the potential's alone, so its values could have come first"], "bonding": "shortest distance across 1.79 Å (Cu–O, the film's atom first); contacts within 1.17 times their covalent radii and 0.7 Å of both atoms' shortest: Cu–O 1.1 per nm² at 1.79 Å, S–Sr 5.5 per nm² at 3.01–3.48 Å, Cu–Sr 2.2 per nm² at 3.68–3.69 Å", "structure": {"cell_A": [[7.804, 0.0, 0.0], [0.0, 11.706, 0.0], [0.0, 0.0, 50.4]], "symbols": "Ti O O Sr O Ti O O Sr O Ti O O Sr O Ti O O Sr O Ti O O Sr O Ti O O Sr O Ti O O Sr O Ti O O Sr O Ti O O Sr O Ti O O Sr O Ti O O Sr O Ti O O Sr O Ti O O Sr O Ti O O Sr O Ti O O Sr O Ti O O Sr O Ti O O Sr O Ti O O Sr O Ti O O Sr O Ti O O Sr O Ti O O Sr O Ti O O Sr O Ti O O Sr O Ti O O Sr O Ti O O Sr O Ti O O Sr O Ti O O Sr O Ti O O Sr O Ti O O Sr O Ti O O Sr O S S Cu Cu S P Ag S S Ag P S Cu Cu S S S S Cu Cu S P Ag S S Ag P S Cu Cu S S S S Cu Cu S P Ag S S Ag P S Cu Cu S S S S Cu Cu S P Ag S S Ag P S Cu Cu S S S S Cu Cu S P Ag S S Ag P S Cu Cu S S S S Cu Cu S P Ag S S Ag P S Cu Cu S S", "substrate_atoms": 150, "positions_from_the_learned_potential_A": [[1.89, 1.9, 6.76], [0.05, 1.98, 6.68], [1.99, 0.03, 6.67], [7.77, 11.69, 8.51], [1.97, 1.96, 8.61], [1.91, 1.95, 10.57], [0.02, 1.95, 10.56], [1.98, 0.0, 10.56], [0.0, 0.0, 12.5], [1.95, 1.95, 12.5], [1.95, 1.95, 14.45], [0.0, 1.95, 14.45], [1.95, 0.0, 14.45], [0.0, 0.0, 16.4], [1.95, 1.95, 16.4], [1.95, 1.95, 18.35], [0.0, 1.95, 18.35], [1.95, 0.0, 18.35], [7.78, 11.68, 20.28], [1.95, 1.94, 20.33], [1.95, 1.94, 22.23], [0.03, 1.94, 22.28], [1.96, 0.02, 22.35], [7.75, 11.66, 24.1], [1.96, 1.98, 24.38], [1.89, 5.81, 6.76], [0.05, 5.88, 6.68], [1.99, 3.94, 6.67], [7.77, 3.89, 8.51], [1.97, 5.86, 8.61], [1.91, 5.85, 10.57], [0.02, 5.85, 10.56], [1.98, 3.9, 10.56], [0.0, 3.9, 12.5], [1.95, 5.85, 12.5], [1.95, 5.85, 14.45], [0.0, 5.85, 14.45], [1.95, 3.9, 14.45], [0.0, 3.9, 16.4], [1.95, 5.85, 16.4], [1.95, 5.85, 18.35], [0.0, 5.85, 18.35], [1.95, 3.9, 18.35], [7.78, 3.93, 20.27], [1.95, 5.82, 20.26], [1.95, 5.88, 22.31], [0.0, 5.85, 22.21], [1.95, 3.88, 22.3], [7.79, 3.92, 24.02], [1.94, 5.92, 24.17], [1.89, 9.71, 6.76], [0.05, 9.78, 6.68], [1.99, 7.84, 6.67], [7.77, 7.79, 8.51], [1.97, 9.76, 8.61], [1.91, 9.75, 10.57], [0.02, 9.76, 10.56], [1.98, 7.8, 10.56], [0.0, 7.8, 12.5], [1.95, 9.76, 12.5], [1.95, 9.76, 14.45], [0.0, 9.76, 14.45], [1.95, 7.8, 14.45], [0.0, 7.8, 16.4], [1.95, 9.76, 16.4], [1.95, 9.76, 18.35], [0.0, 9.76, 18.35], [1.95, 7.8, 18.35], [0.01, 7.81, 20.27], [1.96, 9.8, 20.27], [1.95, 9.76, 22.33], [0.0, 9.77, 22.2], [1.95, 7.8, 22.19], [7.8, 7.82, 24.07], [1.9, 9.68, 24.18], [5.79, 1.9, 6.76], [3.95, 1.98, 6.68], [5.89, 0.03, 6.67], [3.87, 11.69, 8.51], [5.87, 1.96, 8.61], [5.81, 1.95, 10.57], [3.92, 1.95, 10.56], [5.88, 0.0, 10.56], [3.9, 0.0, 12.5], [5.85, 1.95, 12.5], [5.85, 1.95, 14.45], [3.9, 1.95, 14.45], [5.85, 0.0, 14.45], [3.9, 0.0, 16.4], [5.85, 1.95, 16.4], [5.85, 1.95, 18.35], [3.9, 1.95, 18.35], [5.85, 0.0, 18.35], [3.93, 11.68, 20.28], [5.86, 1.96, 20.26], [5.86, 1.94, 22.32], [3.88, 1.95, 22.29], [5.85, 0.0, 22.2], [3.95, 11.69, 24.1], [5.87, 1.92, 24.14], [5.79, 5.81, 6.76], [3.95, 5.88, 6.68], [5.89, 3.94, 6.67], [3.87, 3.89, 8.51], [5.87, 5.86, 8.61], [5.81, 5.85, 10.57], [3.92, 5.85, 10.56], [5.88, 3.9, 10.56], [3.9, 3.9, 12.5], [5.85, 5.85, 12.5], [5.85, 5.85, 14.45], [3.9, 5.85, 14.45], [5.85, 3.9, 14.45], [3.9, 3.9, 16.4], [5.85, 5.85, 16.4], [5.85, 5.85, 18.35], [3.9, 5.85, 18.35], [5.85, 3.9, 18.35], [3.93, 3.93, 20.27], [5.85, 5.85, 20.26], [5.86, 5.87, 22.3], [3.9, 5.86, 22.22], [5.86, 3.9, 22.22], [3.92, 3.93, 24.01], [5.87, 5.87, 24.14], [5.79, 9.71, 6.76], [3.95, 9.78, 6.68], [5.89, 7.84, 6.67], [3.87, 7.79, 8.51], [5.87, 9.76, 8.61], [5.81, 9.75, 10.57], [3.92, 9.76, 10.56], [5.88, 7.8, 10.56], [3.9, 7.8, 12.5], [5.85, 9.76, 12.5], [5.85, 9.76, 14.45], [3.9, 9.76, 14.45], [5.85, 7.8, 14.45], [3.9, 7.8, 16.4], [5.85, 9.76, 16.4], [5.85, 9.76, 18.35], [3.9, 9.76, 18.35], [5.85, 7.8, 18.35], [3.9, 7.81, 20.27], [5.84, 9.76, 20.25], [5.85, 9.75, 22.29], [3.89, 9.76, 22.25], [5.86, 7.81, 22.22], [3.91, 7.78, 24.03], [5.88, 9.8, 24.12], [7.78, 0.78, 43.73], [3.32, 0.78, 43.73], [7.51, 10.47, 42.82], [3.56, 10.47, 42.82], [1.64, 9.38, 43.12], [1.65, 1.48, 42.78], [5.55, 7.09, 42.53], [5.54, 9.64, 42.21], [1.64, 1.03, 40.71], [1.63, 10.22, 40.64], [5.54, 10.24, 40.21], [5.54, 0.59, 40.04], [7.57, 7.3, 39.53], [3.52, 7.3, 39.52], [7.26, 9.54, 39.32], [3.82, 9.54, 39.32], [7.77, 0.77, 37.33], [3.35, 0.78, 37.32], [7.44, 10.25, 37.17], [3.64, 10.26, 37.16], [1.63, 9.39, 36.59], [1.65, 1.49, 36.38], [5.56, 7.3, 36.2], [5.53, 9.78, 36.02], [1.63, 1.0, 34.36], [1.66, 10.22, 34.19], [5.54, 10.27, 34.0], [5.53, 0.61, 33.8], [7.54, 7.34, 33.22], [3.54, 7.33, 33.22], [7.25, 9.56, 33.07], [3.86, 9.55, 33.06], [7.74, 0.82, 31.02], [3.36, 0.8, 31.0], [7.42, 10.29, 30.91], [3.64, 10.26, 30.84], [1.61, 9.36, 30.41], [1.65, 1.52, 30.11], [5.5, 7.34, 29.78], [5.57, 9.84, 29.69], [1.57, 0.83, 28.1], [2.12, 10.12, 28.08], [5.69, 10.25, 27.62], [5.45, 0.52, 27.19], [7.37, 7.47, 27.62], [3.58, 7.52, 27.61], [7.48, 9.56, 26.89], [4.01, 9.47, 26.65], [7.78, 6.63, 43.73], [3.32, 6.63, 43.73], [7.51, 4.62, 42.82], [3.56, 4.62, 42.82], [1.64, 3.53, 43.12], [1.65, 7.33, 42.78], [5.55, 1.24, 42.53], [5.54, 3.79, 42.21], [1.64, 6.88, 40.71], [1.63, 4.37, 40.64], [5.54, 4.39, 40.21], [5.54, 6.44, 40.04], [7.57, 1.45, 39.53], [3.52, 1.45, 39.52], [7.26, 3.68, 39.32], [3.82, 3.69, 39.32], [7.77, 6.62, 37.33], [3.35, 6.64, 37.32], [7.44, 4.4, 37.17], [3.64, 4.41, 37.16], [1.63, 3.54, 36.59], [1.65, 7.34, 36.38], [5.56, 1.44, 36.2], [5.53, 3.92, 36.02], [1.63, 6.85, 34.36], [1.66, 4.37, 34.19], [5.54, 4.42, 34.0], [5.53, 6.47, 33.8], [7.54, 1.48, 33.22], [3.54, 1.48, 33.22], [7.25, 3.71, 33.07], [3.86, 3.7, 33.06], [7.69, 6.63, 31.07], [3.35, 6.62, 31.06], [7.46, 4.4, 30.92], [3.64, 4.39, 30.89], [1.64, 3.56, 30.27], [1.61, 7.32, 30.2], [5.53, 1.41, 29.66], [5.56, 3.94, 29.82], [1.6, 6.75, 28.18], [1.91, 4.29, 27.79], [5.57, 4.37, 27.78], [5.49, 6.41, 27.33], [7.35, 1.53, 27.49], [1.91, 1.84, 26.21], [7.34, 3.7, 26.97], [4.01, 3.41, 26.91]], "relaxed_positions_A": [[1.89, 1.9, 6.76], [0.05, 1.98, 6.68], [1.99, 0.03, 6.67], [7.77, 11.69, 8.51], [1.97, 1.96, 8.61], [1.91, 1.95, 10.57], [0.02, 1.95, 10.56], [1.98, 0.0, 10.56], [0.0, 0.0, 12.5], [1.95, 1.95, 12.5], [1.95, 1.95, 14.45], [0.0, 1.95, 14.45], [1.95, 0.0, 14.45], [0.0, 0.0, 16.4], [1.95, 1.95, 16.4], [1.95, 1.95, 18.35], [0.0, 1.95, 18.35], [1.95, 0.0, 18.35], [7.77, 11.67, 20.26], [1.96, 1.94, 20.34], [1.95, 1.95, 22.18], [0.03, 1.94, 22.3], [1.96, 0.03, 22.37], [7.76, 11.66, 24.06], [1.95, 1.98, 24.51], [1.89, 5.81, 6.76], [0.05, 5.88, 6.68], [1.99, 3.94, 6.67], [7.77, 3.89, 8.51], [1.97, 5.86, 8.61], [1.91, 5.85, 10.57], [0.02, 5.85, 10.56], [1.98, 3.9, 10.56], [0.0, 3.9, 12.5], [1.95, 5.85, 12.5], [1.95, 5.85, 14.45], [0.0, 5.85, 14.45], [1.95, 3.9, 14.45], [0.0, 3.9, 16.4], [1.95, 5.85, 16.4], [1.95, 5.85, 18.35], [0.0, 5.85, 18.35], [1.95, 3.9, 18.35], [7.77, 3.94, 20.26], [1.95, 5.81, 20.29], [1.95, 5.87, 22.31], [0.0, 5.85, 22.23], [1.95, 3.87, 22.34], [7.78, 3.92, 24.02], [1.95, 5.92, 24.2], [1.89, 9.71, 6.76], [0.05, 9.78, 6.68], [1.99, 7.84, 6.67], [7.77, 7.79, 8.51], [1.97, 9.76, 8.61], [1.91, 9.75, 10.57], [0.02, 9.76, 10.56], [1.98, 7.8, 10.56], [0.0, 7.8, 12.5], [1.95, 9.76, 12.5], [1.95, 9.76, 14.45], [0.0, 9.76, 14.45], [1.95, 7.8, 14.45], [0.0, 7.8, 16.4], [1.95, 9.76, 16.4], [1.95, 9.76, 18.35], [0.0, 9.76, 18.35], [1.95, 7.8, 18.35], [0.0, 7.81, 20.26], [1.95, 9.81, 20.29], [1.95, 9.75, 22.32], [0.0, 9.77, 22.22], [1.95, 7.8, 22.2], [7.8, 7.82, 24.04], [1.91, 9.68, 24.2], [5.79, 1.9, 6.76], [3.95, 1.98, 6.68], [5.89, 0.03, 6.67], [3.87, 11.69, 8.51], [5.87, 1.96, 8.61], [5.81, 1.95, 10.57], [3.92, 1.95, 10.56], [5.88, 0.0, 10.56], [3.9, 0.0, 12.5], [5.85, 1.95, 12.5], [5.85, 1.95, 14.45], [3.9, 1.95, 14.45], [5.85, 0.0, 14.45], [3.9, 0.0, 16.4], [5.85, 1.95, 16.4], [5.85, 1.95, 18.35], [3.9, 1.95, 18.35], [5.85, 0.0, 18.35], [3.93, 11.67, 20.26], [5.85, 1.96, 20.29], [5.85, 1.94, 22.32], [3.88, 1.95, 22.32], [5.85, 0.0, 22.21], [3.95, 11.68, 24.08], [5.87, 1.91, 24.17], [5.79, 5.81, 6.76], [3.95, 5.88, 6.68], [5.89, 3.94, 6.67], [3.87, 3.89, 8.51], [5.87, 5.86, 8.61], [5.81, 5.85, 10.57], [3.92, 5.85, 10.56], [5.88, 3.9, 10.56], [3.9, 3.9, 12.5], [5.85, 5.85, 12.5], [5.85, 5.85, 14.45], [3.9, 5.85, 14.45], [5.85, 3.9, 14.45], [3.9, 3.9, 16.4], [5.85, 5.85, 16.4], [5.85, 5.85, 18.35], [3.9, 5.85, 18.35], [5.85, 3.9, 18.35], [3.94, 3.94, 20.26], [5.85, 5.84, 20.28], [5.86, 5.86, 22.3], [3.9, 5.85, 22.24], [5.86, 3.9, 22.24], [3.92, 3.93, 24.01], [5.86, 5.87, 24.17], [5.79, 9.71, 6.76], [3.95, 9.78, 6.68], [5.89, 7.84, 6.67], [3.87, 7.79, 8.51], [5.87, 9.76, 8.61], [5.81, 9.75, 10.57], [3.92, 9.76, 10.56], [5.88, 7.8, 10.56], [3.9, 7.8, 12.5], [5.85, 9.76, 12.5], [5.85, 9.76, 14.45], [3.9, 9.76, 14.45], [5.85, 7.8, 14.45], [3.9, 7.8, 16.4], [5.85, 9.76, 16.4], [5.85, 9.76, 18.35], [3.9, 9.76, 18.35], [5.85, 7.8, 18.35], [3.9, 7.81, 20.26], [5.84, 9.76, 20.27], [5.85, 9.75, 22.29], [3.89, 9.76, 22.25], [5.85, 7.81, 22.23], [3.91, 7.79, 24.02], [5.86, 9.79, 24.14], [7.79, 0.81, 43.81], [3.33, 0.81, 43.81], [7.52, 10.51, 42.9], [3.57, 10.5, 42.9], [1.65, 9.42, 43.2], [1.66, 1.51, 42.86], [5.56, 7.12, 42.61], [5.55, 9.67, 42.29], [1.65, 1.06, 40.79], [1.64, 10.25, 40.72], [5.55, 10.27, 40.29], [5.55, 0.62, 40.12], [7.58, 7.34, 39.61], [3.53, 7.34, 39.6], [7.27, 9.57, 39.4], [3.83, 9.57, 39.4], [7.78, 0.8, 37.41], [3.36, 0.82, 37.4], [7.45, 10.29, 37.25], [3.65, 10.29, 37.25], [1.64, 9.42, 36.67], [1.66, 1.52, 36.46], [5.57, 7.33, 36.28], [5.55, 9.81, 36.1], [1.64, 1.03, 34.44], [1.67, 10.26, 34.27], [5.55, 10.31, 34.09], [5.54, 0.65, 33.88], [7.55, 7.37, 33.3], [3.55, 7.36, 33.3], [7.26, 9.6, 33.15], [3.87, 9.59, 33.14], [7.73, 0.84, 31.12], [3.36, 0.82, 31.1], [7.45, 10.31, 30.97], [3.68, 10.29, 30.92], [1.65, 9.39, 30.46], [1.64, 1.53, 30.19], [5.51, 7.28, 29.85], [5.58, 9.8, 29.78], [1.55, 0.84, 28.19], [1.97, 10.09, 28.02], [5.66, 10.22, 27.71], [5.4, 0.51, 27.33], [7.39, 7.46, 27.68], [3.61, 7.46, 27.67], [7.44, 9.54, 26.93], [3.98, 9.45, 26.74], [7.79, 6.66, 43.81], [3.33, 6.66, 43.81], [7.52, 4.65, 42.9], [3.57, 4.65, 42.9], [1.65, 3.56, 43.2], [1.66, 7.37, 42.86], [5.56, 1.27, 42.61], [5.55, 3.82, 42.29], [1.65, 6.92, 40.79], [1.64, 4.4, 40.72], [5.55, 4.42, 40.29], [5.55, 6.47, 40.12], [7.58, 1.48, 39.61], [3.53, 1.48, 39.6], [7.27, 3.72, 39.4], [3.83, 3.72, 39.4], [7.78, 6.66, 37.41], [3.36, 6.67, 37.4], [7.45, 4.43, 37.25], [3.65, 4.44, 37.25], [1.64, 3.57, 36.67], [1.66, 7.38, 36.46], [5.57, 1.48, 36.28], [5.55, 3.96, 36.1], [1.64, 6.88, 34.44], [1.67, 4.4, 34.27], [5.55, 4.45, 34.09], [5.54, 6.5, 33.88], [7.55, 1.52, 33.3], [3.55, 1.51, 33.3], [7.26, 3.74, 33.15], [3.87, 3.73, 33.14], [7.71, 6.67, 31.15], [3.36, 6.64, 31.15], [7.48, 4.44, 30.98], [3.66, 4.42, 30.95], [1.66, 3.57, 30.38], [1.63, 7.35, 30.26], [5.52, 1.38, 29.76], [5.58, 3.92, 29.89], [1.61, 6.73, 28.27], [1.93, 4.26, 27.87], [5.59, 4.34, 27.85], [5.52, 6.38, 27.41], [7.32, 1.51, 27.55], [1.9, 1.82, 26.29], [7.37, 3.68, 27.05], [4.03, 3.39, 26.97]], "largest_force_eV_per_A": 0.048}, "notes_on_the_results": {"warnings": ["The joined cell has rearranged, moving an atom of Cu in AgCu₂PS₄ by 1.8 Å, and another search could end elsewhere.", "The crystals have begun to react or mix, and the values include that. These atoms have lost at least half of their shortest bonds to their own crystal, and are bonded to the other: 1 S of AgCu₂PS₄ (from Cu to Sr)."]}, "run_times": ["structure search with the learned potential PET-MAD and D3 (246 atoms): 444 s on 16 vCPUs (Intel Xeon).", "r²SCAN+rVV10 potentials and edges of a bulk crystal in our DFT code, 2 runs (5 to 16 atoms): 4 to 9 s each on 16 vCPUs (AMD EPYC).", "HSE06 band edges of a bulk crystal in our DFT code, 2 runs (5 to 16 atoms): 5 to 15 s each on 16 vCPUs (AMD EPYC, Intel Xeon).", "r²SCAN+rVV10 relaxation of a slab in our DFT code, 5 runs (96 to 246 atoms): 85 to 1,668 s each on 16 vCPUs (AMD EPYC, Intel Xeon).", "r²SCAN+rVV10 single point of a slab in our DFT code, 5 runs (96 to 246 atoms): 84 to 532 s each on 16 vCPUs (AMD EPYC, Intel Xeon)."]}